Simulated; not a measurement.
{"formula": "Ba5Ag3", "space_group": "I4/mcm", "property": "orbital make-up of the electronic states", "method": {"name": "r²SCAN, with Löwdin's projections of the states", "program": "our DFT code", "known_error": "In our tests on 61 crystals, our DFT code and VASP agreed within 0.05 eV on a centre and 1 point on a share nine times in ten, but another choice of orbitals often changes a share by 10 to 60% of itself, and typically moves a centre by 0.1 eV, or by 0.3 for an early metal's d and 0.7 for a metal's p."}, "notes": ["Our DFT code projects the states on free atoms' orbitals, made orthogonal by Löwdin's method, and our own script averages over energy, so counts and shares are approximate.", "A shell's centre is the mean energy of the middle 80% of its filled states, over all its element's atoms, and its marks are the means around their 10% and 90% points. Its count includes its share of the bonds, so a formally empty shell has one too.", "Energies are from the Fermi level, and states are counted down to −12 eV, or −17 for Ba 5p. A shell may have gaps between its marks, so its centre is a mean and needn't be a level. Weight in a distant band can pull a mark far out, and the centre too.", "Densities of states are of both spins, and are converged to about 5%, except beside narrow peaks and in dips. Those at the Fermi level are averaged over about 0.1 eV, so beside a steep edge they take in its tail.", "The rest of the states lies in shells that aren't named, such as most elements' outer s, or in no orbital, as between the atoms. Most metals' empty p shells aren't projected on, so their neighbours' counts and shares take in part of that weight.", "The empty d shell of Ba is projected on for the shares, and not for the counts.", "The d shell of Ba is wide enough to take in part of the neighbours' states, so its weight at the Fermi level can be too high.", "These states are calculated without spin–orbit coupling, which would split Ba 5p."], "caution": "The crystal's structure or ground state is in some doubt; see the notes after the results.", "structure": {"cell": {"a": 8.849, "c": 16.897}, "sites": [["Ba", "4c", 0, 0, 0], ["Ba", "16l", 0.1717, 0.6717, 0.1424], ["Ag", "4a", 0, 0, 0.25], ["Ag", "8h", 0.3845, 0.8845, 0]], "relaxed_in": "r²SCAN", "starting_structure": "a guess, made by putting other elements into another crystal's structure, and relaxing or resizing it with learned potentials"}, "values": {"filled_shells": {"Ba 5p": {"electrons_per_atom": 6.0, "centre_eV": -14.66, "lower_mark_eV": -14.9, "upper_mark_eV": -14.4}, "Ag 4d": {"electrons_per_atom": 9.9, "centre_eV": -4.85, "lower_mark_eV": -5.3, "upper_mark_eV": -4.6}}, "states_at_the_fermi_level_per_eV_per_atom": 0.76, "mean_states_per_eV_per_atom_in_ranges_from_the_fermi_level": {"−1.5 to 0 eV": 0.58, "−0.3 to 0 eV": 0.69, "0 to 0.3 eV": 0.98, "0 to 1.5 eV": 1.55}, "shares_at_the_fermi_level_percent": {"Ba 5d": 74, "Ag 4d": 1, "the rest": 25}, "states_at_the_fermi_level_per_eV_per_atom_of_its_element": {"Ba 5d": 0.89, "Ag 4d": 0.026}}, "ground_state": {"method": "r²SCAN", "program": "our DFT code", "energy_above_hull_meV_per_atom": 18, "magnetic_order": "ferromagnetic", "kind_of_order_is_decided_in_this_method": false}, "notes_on_the_results": {"notes": ["Within 1.5 eV of the Fermi level the density of states, per eV and atom and averaged over about 0.1 eV, is highest (2.03) at +1.25 eV. Within 1.5 eV of the Fermi level it is lowest (0.13) at the lower end of that range.", "The remaining notes are on the crystal's structure and ground state.", "The magnetic order is undecided, since a rougher run with opposed spins, which are slight within the atomic spheres, ended near or below parallel spins and wasn't followed up. DFT often gives a metal weak moments that the real one lacks, so this one's may not be real."]}, "run_times": {"this_property": ["Our DFT code, r²SCAN single point with density of states, 4 runs (16 atoms, 5×5×5 k-mesh, 9×9×9 k-mesh for the density of states, spin-polarised): 2.0 to 4.0 min each on 16 vCPUs (Intel Xeon), summing to 12 min.", "Of these, the runs added for the analysis of the shells (methods run: r²SCAN) used 2.0 vCPU-hours.", "Of these, the runs added for the analysis of the Fermi level (methods run: r²SCAN) used 74 vCPU-minutes.", "A calculation may also rest on runs that weren't added for it."]}}